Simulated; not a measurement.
{"material": "I-42d CdGeAs₂(110) on P-4m2 InGaP₂(112) [zincblende (110)]", "family": "junctions of semiconductors and insulators", "design": {"substrate": "InGaP2", "film": "CdGeAs2", "fit": 1}, "method": "One abrupt interface between two stoichiometric slabs in vacuum, at 0 K, with the film strained to the substrate. Indices are on the axes of each space group's standard setting. Each crystal was relaxed beforehand in r²SCAN+rVV10 in VASP. The learned potential PET-MAD ranked its faces and endings, and with D3 chose the arrangement, and but for magnetic metals and some other magnets set the film's thinning and inner displacements and each slab's far face, which DFT holds as they are. r²SCAN+rVV10 in our DFT code (PAW, 480 eV, dipole correction) relaxed up to 6 Å on each side of the interface, and the same atoms of each slab alone, for up to three pairs of endings. The values are those of the pair with the highest work of separation less the cost of its two cuts, which is the potential's less what the bare slabs gain in DFT. Band edges are those of the unstrained bulk crystals in HSE06, plus any spin–orbit shift from r²SCAN in VASP, lined up by the atoms' potentials in each slab's middle, and followed to the interface along any field there.", "check_against_measurements": {"summary": "The valence offsets were compared with published measurements on 103 pairs, whatever face was measured, and the conduction offsets on 40, many of them derived from measured gaps. They were 0.91 and 0.93 eV off (root mean square). Half of the valence offsets were within 0.38 eV, but 19 missed by over 1 eV, and the worst by 3.9 eV. Sorted afterwards, those with a face that is said to be made neutral by a partly filled plane, or with a warning of a field, did no better than predicting no change, and those with a gap of over 6 eV were about 1.2 eV off. The work and the dipole are unchecked. About a fifth of the library was added after this comparison: most of its magnets, ordered alloys and semimetals, every crystal of over 24 atoms, and those with Pr, Nd or a noble gas.", "properties": {"valence offset": {"bar": "missed, with a mean error in a change of 0.92 eV, against a bar of 0.35 and 1.76 for predicting no change", "least_change_taken_as_resolved": "0.95 eV"}, "conduction offset": {"bar": "missed, with a mean error in a change of 0.70 eV, against a bar of 0.35 and 1.42 for predicting no change", "least_change_taken_as_resolved": "0.95 eV"}}}, "known_limit": "Our DFT code often warns that a k-mesh, which is shifted off Γ, lacks the crystal's symmetry. For 107 bulk crystals with that warning, the HSE06 gaps were within 0.1 eV of VASP's. Its effect on the slabs is untested.", "warnings": ["InGaP₂ is a small ordered cell, which stands for a crystal whose mixed atoms are usually disordered. Its gap and band edges may differ from a random one's by a few tenths of an eV.", "Nothing tests how far the two crystals would react in time, or whether this interface could be grown. Other faces, endings or oxygen contents can give very different values."], "substrate": {"formula": "InGaP2", "space_group": "P-4m2", "lattice_lengths_A": [3.985, 3.985, 5.709], "face": "(112)", "cells_in_the_ending": 1, "outer_planes_before_relaxing": "InGaP₂, InGaP₂ at 2.1 Å", "on_the_relaxed_bare_face": "each element's outermost atom lies at a depth of 0.0 Å for P, 0.7 Å for In and 0.8 Å for Ga", "hse06_gap_eV": 1.78, "r2scan_rvv10_gap_without_spin_orbit_coupling_eV": 1.39, "spin_orbit_coupling_included": true, "bare_ionisation_energy_eV": 5.57, "bare_electron_affinity_eV": 3.79}, "film": {"formula": "CdGeAs2", "space_group": "I-42d", "lattice_lengths_A": [5.96, 5.96, 11.266], "face": "(110)", "cells_in_the_ending": 1, "outer_planes_before_relaxing": "CdGeAs₂, CdGeAs₂ at 2.2 Å", "on_the_relaxed_bare_face": "each element's outermost atom lies at a depth of 0.0 Å for As, 1.0 Å for Cd and 1.0 Å for Ge", "note": "The lattice lengths are the unstrained crystal's, and the bare levels the strained film's.", "hse06_gap_eV": 0.45, "r2scan_rvv10_gap_without_spin_orbit_coupling_eV": 0.15, "spin_orbit_coupling_included": true, "bare_ionisation_energy_eV": 5.02, "bare_electron_affinity_eV": 4.57}, "fit": "2 cells of CdGeAs₂(110) on 2 of InGaP₂(112), with [1-10] along [11-1], in 90.4 Å² and 176 atoms; the film is strained by +0.0% and −4.8% in the plane and +1.5% along its normal", "values": {"valence_offset_eV": 0.45, "conduction_offset_eV": -0.88, "work_of_separation_J_per_m2": 1.52, "shortest_distance_across_A": 2.37, "interface_dipole_eV": -0.1, "alignment": "straddling (type I), with the lower conduction edge in CdGeAs₂ and the higher valence edge in CdGeAs₂"}, "standard_errors": {}, "definitions": {"valence_offset_eV": "The film's valence edge less the substrate's.", "conduction_offset_eV": "The film's conduction edge less the substrate's.", "work_of_separation_J_per_m2": "The energy to part the interface into two relaxed slabs, with the film still strained.", "shortest_distance_across_A": "The shortest distance between an atom of the substrate and one of the film.", "interface_dipole_eV": "How far joining raises the film's levels against the substrate's, from where a common vacuum level puts them."}, "search": ["the learned potential PET-MAD, with D3's dispersion, relaxed 32 placings, and has a work of separation of 1.54 J/m² for this one", "InGaP₂ ends, before relaxing and in one cell of its face, in InGaP₂, InGaP₂ at 2.1 Å", "CdGeAs₂ ends, before relaxing and in one cell of its face, in CdGeAs₂, CdGeAs₂ at 2.2 Å", "InGaP₂'s indices are on its ordered cell's axes, and its (112) is the (110) face of its parent zincblende"], "other_endings": [], "bonding": "shortest distance across 2.37 Å (Ge–P, the film's atom first); contacts within 1.17 times their covalent radii and 0.7 Å of both atoms' shortest: Ge–P 2.2 per nm² at 2.37 Å, As–Ga 2.2 per nm² at 2.43–2.52 Å, Cd–P 2.2 per nm² at 2.50 Å, As–In 2.2 per nm² at 2.57–2.64 Å", "structure": {"cell_A": [[0.0, 8.022, 0.0], [-11.27, 0.0, 0.0], [0.0, 0.0, 57.6]], "symbols": "P In Ga P P In Ga P P In Ga P P In Ga P P In Ga P P In Ga P P In Ga P P In Ga P P In Ga P P In Ga P P In Ga P P In Ga P P In Ga P P In Ga P P In Ga P P In Ga P P In Ga P P In Ga P P In Ga P P In Ga P P In Ga P P In Ga P As Cd Ge As As Cd Ge As As Cd Ge As As Cd Ge As As Cd Ge As As Cd Ge As As Cd Ge As As Cd Ge As As Cd Ge As As Cd Ge As As Cd Ge As As Cd Ge As As Cd Ge As As Cd Ge As As Cd Ge As As Cd Ge As As Cd Ge As As Cd Ge As As Cd Ge As As Cd Ge As As Cd Ge As As Cd Ge As", "substrate_atoms": 88, "positions_from_the_learned_potential_A": [[-1.46, 1.66, 6.67], [-6.01, 3.82, 7.34], [-6.04, 7.75, 7.4], [-1.68, 5.89, 6.83], [-4.23, 7.71, 8.89], [-2.82, 1.78, 8.85], [-2.83, 5.79, 8.92], [-4.22, 3.87, 9.07], [-1.42, 5.73, 10.87], [-5.65, 7.84, 11.0], [-5.65, 3.8, 10.99], [-1.45, 1.89, 11.02], [-4.23, 3.74, 12.89], [-2.82, 5.83, 12.97], [-2.82, 1.82, 12.97], [-4.23, 7.92, 13.06], [-1.41, 1.76, 14.89], [-5.64, 3.85, 14.98], [-5.64, 7.86, 14.98], [-1.41, 5.95, 15.06], [-4.23, 7.8, 16.9], [-2.82, 1.87, 16.98], [-2.82, 5.89, 16.98], [-4.23, 3.97, 17.07], [-1.41, 5.83, 18.9], [-5.64, 7.92, 18.99], [-5.64, 3.91, 18.99], [-1.41, 1.99, 19.07], [-4.23, 3.85, 20.91], [-2.82, 5.94, 20.99], [-2.82, 1.93, 20.99], [-4.23, 0.01, 21.08], [-1.4, 1.85, 22.89], [-5.64, 3.95, 22.98], [-5.64, 7.97, 22.99], [-1.41, 6.04, 23.11], [-4.24, 7.91, 24.93], [-2.79, 1.96, 24.98], [-2.85, 5.99, 25.01], [-4.2, 4.05, 25.05], [-1.46, 5.92, 27.01], [-5.66, 7.9, 27.02], [-5.64, 4.08, 26.91], [-1.32, 2.05, 26.99], [-7.09, 1.66, 6.67], [-0.38, 3.82, 7.34], [-0.4, 7.75, 7.4], [-7.32, 5.89, 6.83], [-9.87, 7.71, 8.89], [-8.45, 1.78, 8.85], [-8.46, 5.79, 8.92], [-9.86, 3.87, 9.07], [-7.05, 5.73, 10.87], [-0.02, 7.84, 11.0], [-0.02, 3.8, 10.99], [-7.09, 1.89, 11.02], [-9.86, 3.74, 12.89], [-8.45, 5.83, 12.97], [-8.45, 1.82, 12.97], [-9.86, 7.92, 13.06], [-7.04, 1.76, 14.89], [-0.0, 3.85, 14.98], [-0.0, 7.86, 14.98], [-7.04, 5.95, 15.06], [-9.86, 7.8, 16.9], [-8.45, 1.87, 16.98], [-8.45, 5.89, 16.98], [-9.86, 3.97, 17.07], [-7.04, 5.83, 18.9], [-0.0, 7.92, 18.99], [-0.0, 3.91, 18.99], [-7.04, 1.99, 19.07], [-9.86, 3.85, 20.91], [-8.45, 5.94, 20.99], [-8.45, 1.93, 20.99], [-9.86, 0.01, 21.08], [-7.06, 1.86, 22.93], [-11.27, 3.94, 23.0], [-0.01, 7.96, 22.98], [-7.03, 6.04, 23.06], [-9.86, 7.87, 24.87], [-8.48, 1.95, 25.03], [-8.45, 5.98, 24.96], [-9.86, 4.08, 25.1], [-7.11, 5.88, 26.88], [-11.22, 8.0, 26.98], [-0.02, 3.97, 26.99], [-6.97, 2.08, 27.11], [-4.31, 3.91, 50.93], [-3.1, 5.96, 49.95], [-8.87, 6.14, 49.95], [-4.48, 0.13, 50.43], [-7.04, 6.0, 48.39], [-11.02, 7.99, 48.45], [-11.25, 3.94, 48.29], [-1.32, 5.93, 48.08], [-4.23, 7.9, 46.26], [-8.35, 5.98, 46.11], [-2.73, 6.02, 46.11], [-4.19, 4.1, 46.05], [-1.35, 6.1, 44.13], [-11.14, 3.98, 43.99], [-11.18, 8.01, 44.0], [-7.01, 5.9, 43.87], [-4.19, 3.89, 41.98], [-2.69, 6.0, 41.87], [-8.36, 6.01, 41.85], [-4.17, 0.09, 41.72], [-6.99, 6.1, 39.85], [-11.14, 8.0, 39.71], [-11.18, 4.0, 39.72], [-1.37, 5.9, 39.6], [-4.19, 7.9, 37.7], [-8.33, 6.0, 37.59], [-2.72, 6.01, 37.58], [-4.17, 4.1, 37.45], [-1.35, 6.1, 35.57], [-11.14, 3.98, 35.43], [-11.18, 8.01, 35.44], [-7.01, 5.9, 35.32], [-4.12, 3.92, 33.48], [-2.63, 6.03, 33.27], [-8.37, 6.0, 33.31], [-4.19, 0.08, 33.16], [-6.96, 6.06, 31.35], [-11.12, 8.02, 31.22], [-11.21, 3.99, 31.13], [-1.36, 5.92, 30.96], [-4.12, 7.91, 29.16], [-2.69, 2.08, 29.06], [-2.78, 5.87, 28.97], [-4.31, 4.06, 28.95], [-9.95, 7.92, 50.93], [-8.73, 1.95, 49.95], [-3.23, 2.13, 49.95], [-10.11, 4.14, 50.43], [-1.4, 1.99, 48.39], [-5.38, 3.98, 48.45], [-5.62, 7.95, 48.29], [-6.96, 1.92, 48.08], [-9.86, 3.89, 46.26], [-2.72, 1.97, 46.11], [-8.37, 2.01, 46.11], [-9.83, 0.09, 46.05], [-6.99, 2.09, 44.13], [-5.51, 8.0, 43.99], [-5.54, 4.0, 44.0], [-1.37, 1.88, 43.87], [-9.82, 7.9, 41.98], [-8.33, 1.98, 41.87], [-2.72, 1.99, 41.85], [-9.8, 4.1, 41.72], [-1.35, 2.09, 39.85], [-5.51, 3.98, 39.71], [-5.54, 8.01, 39.72], [-7.01, 1.88, 39.6], [-9.82, 3.89, 37.7], [-2.69, 1.98, 37.59], [-8.36, 1.99, 37.58], [-9.8, 0.09, 37.45], [-6.99, 2.09, 35.57], [-5.51, 8.0, 35.43], [-5.54, 4.0, 35.44], [-1.37, 1.88, 35.32], [-9.8, 7.92, 33.46], [-8.3, 2.0, 33.3], [-2.73, 1.99, 33.32], [-9.83, 4.09, 33.14], [-1.38, 2.07, 31.32], [-5.44, 3.97, 31.26], [-5.56, 8.01, 31.15], [-6.99, 1.92, 31.03], [-9.86, 3.94, 29.07], [-8.25, 5.98, 29.1], [-8.37, 1.98, 29.0], [-9.72, 0.04, 29.07]], "relaxed_positions_A": [[-1.46, 1.66, 6.67], [-6.01, 3.82, 7.34], [-6.04, 7.75, 7.4], [-1.68, 5.89, 6.83], [-4.23, 7.71, 8.89], [-2.82, 1.78, 8.85], [-2.83, 5.79, 8.92], [-4.22, 3.87, 9.07], [-1.42, 5.73, 10.87], [-5.65, 7.84, 11.0], [-5.65, 3.8, 10.99], [-1.45, 1.89, 11.02], [-4.23, 3.74, 12.89], [-2.82, 5.83, 12.97], [-2.82, 1.82, 12.97], [-4.23, 7.92, 13.06], [-1.41, 1.76, 14.89], [-5.64, 3.85, 14.98], [-5.64, 7.86, 14.98], [-1.41, 5.95, 15.06], [-4.23, 7.8, 16.9], [-2.82, 1.87, 16.98], [-2.82, 5.89, 16.98], [-4.23, 3.97, 17.07], [-1.41, 5.83, 18.9], [-5.64, 7.92, 18.99], [-5.64, 3.91, 18.99], [-1.41, 1.99, 19.07], [-4.23, 3.85, 20.91], [-2.82, 5.94, 20.99], [-2.82, 1.93, 20.99], [-4.23, 0.01, 21.08], [-1.41, 1.85, 22.89], [-5.64, 3.95, 22.99], [-5.63, 7.97, 23.0], [-1.41, 6.04, 23.11], [-4.24, 7.91, 24.94], [-2.79, 1.96, 24.99], [-2.84, 5.98, 25.02], [-4.2, 4.04, 25.05], [-1.47, 5.92, 27.02], [-5.67, 7.9, 27.03], [-5.64, 4.09, 26.92], [-1.31, 2.06, 26.99], [-7.09, 1.66, 6.67], [-0.38, 3.82, 7.34], [-0.4, 7.75, 7.4], [-7.32, 5.89, 6.83], [-9.87, 7.71, 8.89], [-8.45, 1.78, 8.85], [-8.46, 5.79, 8.92], [-9.86, 3.87, 9.07], [-7.05, 5.73, 10.87], [-0.02, 7.84, 11.0], [-0.02, 3.8, 10.99], [-7.09, 1.89, 11.02], [-9.86, 3.74, 12.89], [-8.45, 5.83, 12.97], [-8.45, 1.82, 12.97], [-9.86, 7.92, 13.06], [-7.04, 1.76, 14.89], [0.0, 3.85, 14.98], [0.0, 7.86, 14.98], [-7.04, 5.95, 15.06], [-9.86, 7.8, 16.9], [-8.45, 1.87, 16.98], [-8.45, 5.89, 16.98], [-9.86, 3.97, 17.07], [-7.04, 5.83, 18.9], [0.0, 7.92, 18.99], [0.0, 3.91, 18.99], [-7.04, 1.99, 19.07], [-9.86, 3.85, 20.91], [-8.45, 5.94, 20.99], [-8.45, 1.93, 20.99], [-9.86, 0.01, 21.08], [-7.06, 1.86, 22.94], [-11.27, 3.94, 23.01], [-0.01, 7.96, 22.98], [-7.03, 6.05, 23.06], [-9.87, 7.87, 24.88], [-8.48, 1.95, 25.04], [-8.44, 5.99, 24.96], [-9.85, 4.08, 25.1], [-7.11, 5.88, 26.89], [-11.23, 7.99, 26.99], [-0.02, 3.98, 27.0], [-6.97, 2.09, 27.11], [-4.31, 3.91, 50.94], [-3.09, 5.97, 49.97], [-8.86, 6.14, 49.97], [-4.47, 0.13, 50.45], [-7.03, 6.0, 48.4], [-11.01, 7.99, 48.46], [-11.25, 3.94, 48.31], [-1.32, 5.94, 48.09], [-4.22, 7.9, 46.28], [-8.35, 5.98, 46.12], [-2.73, 6.02, 46.13], [-4.19, 4.1, 46.06], [-1.34, 6.1, 44.15], [-11.14, 3.99, 44.0], [-11.17, 8.01, 44.01], [-7.0, 5.9, 43.89], [-4.18, 3.89, 42.0], [-2.68, 6.0, 41.89], [-8.35, 6.01, 41.87], [-4.16, 0.09, 41.74], [-6.98, 6.1, 39.87], [-11.14, 8.0, 39.73], [-11.17, 4.0, 39.74], [-1.37, 5.9, 39.61], [-4.18, 7.91, 37.72], [-8.32, 6.0, 37.61], [-2.72, 6.01, 37.59], [-4.16, 4.1, 37.46], [-1.34, 6.1, 35.59], [-11.14, 3.99, 35.45], [-11.17, 8.01, 35.46], [-7.0, 5.9, 35.34], [-4.12, 3.93, 33.5], [-2.63, 6.04, 33.29], [-8.37, 6.0, 33.33], [-4.19, 0.09, 33.17], [-6.96, 6.06, 31.36], [-11.13, 8.02, 31.23], [-11.21, 3.99, 31.14], [-1.37, 5.92, 30.97], [-4.11, 7.91, 29.16], [-2.7, 2.09, 29.07], [-2.79, 5.86, 28.99], [-4.32, 4.07, 28.96], [-9.94, 7.92, 50.94], [-8.73, 1.96, 49.97], [-3.22, 2.13, 49.97], [-10.11, 4.15, 50.45], [-1.4, 1.99, 48.4], [-5.38, 3.98, 48.46], [-5.61, 7.95, 48.31], [-6.95, 1.92, 48.09], [-9.86, 3.89, 46.28], [-2.71, 1.97, 46.12], [-8.36, 2.01, 46.13], [-9.82, 0.09, 46.06], [-6.98, 2.09, 44.15], [-5.5, 8.0, 44.0], [-5.54, 4.0, 44.01], [-1.37, 1.89, 43.89], [-9.82, 7.91, 42.0], [-8.32, 1.99, 41.89], [-2.72, 2.0, 41.87], [-9.8, 4.1, 41.74], [-1.34, 2.09, 39.87], [-5.5, 3.99, 39.73], [-5.54, 8.01, 39.74], [-7.0, 1.89, 39.61], [-9.82, 3.89, 37.72], [-2.68, 1.99, 37.61], [-8.35, 2.0, 37.59], [-9.8, 0.09, 37.46], [-6.98, 2.09, 35.59], [-5.5, 8.0, 35.45], [-5.54, 4.0, 35.46], [-1.37, 1.89, 35.34], [-9.81, 7.92, 33.47], [-8.3, 2.0, 33.32], [-2.72, 1.99, 33.34], [-9.83, 4.1, 33.15], [-1.38, 2.08, 31.32], [-5.44, 3.98, 31.29], [-5.56, 8.01, 31.16], [-7.0, 1.93, 31.03], [-9.87, 3.93, 29.08], [-8.25, 5.97, 29.12], [-8.38, 1.97, 29.01], [-9.73, 0.03, 29.07]], "largest_force_eV_per_A": 0.011}, "run_times": ["structure search with the learned potential PET-MAD and D3 (176 atoms): 287 s on 16 vCPUs (AMD EPYC).", "r²SCAN+rVV10 potentials and edges of a bulk crystal in our DFT code, 2 runs (4 to 8 atoms): 5 to 8 s each on 16 vCPUs (AMD EPYC).", "HSE06 band edges of a bulk crystal in our DFT code, 2 runs (4 to 8 atoms): 8 to 21 s each on 16 vCPUs (AMD EPYC).", "r²SCAN+rVV10 relaxation of a slab in our DFT code, 3 runs (88 to 176 atoms): 218 to 554 s each on 16 vCPUs (Intel Xeon).", "r²SCAN+rVV10 single point of a slab in our DFT code, 3 runs (88 to 176 atoms): 85 to 443 s each on 16 vCPUs (Intel Xeon)."]}